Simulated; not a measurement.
{"material": "amorphous Ge₂₅Si₈Te₄₀.₉Se₂₆.₁", "family": "chalcogenide glasses", "design": {"Ge": 25, "As": 0, "Sb": 0, "Si": 8, "Ga": 0, "chalcogens": {"Te": 61, "Se": 39}}, "nominal_atomic_percent": {"Ge": 25, "Si": 8, "Te": 40.87, "Se": 26.13}, "method": "One small cell of this glass, which a learned potential quenched from the melt. r²SCAN-D3 in the DFT code relaxed the atoms without spin, in a cell whose volume the potential had set, and HSE06 was run on the result. A gap lies between a cell's highest filled and lowest empty levels at Γ. The gap without tail states leaves about four orbitals per hundred atoms out of each band. The formation energy is from the elements' crystals, with no correction. The quench is many orders of magnitude faster than any real melt's, and the glass has no hydrogen or pores, so a deposited film may be denser or lighter. This composition may crystallise or unmix when it is really melted. In tests r²SCAN-D3 lowered the potential's resting cells by 20 to 75 meV/atom, so the potential's structures are approximate.", "check_against_measurements": "None of these values has been checked against measurements.", "atoms_in_the_cell": {"Ge": 20, "Se": 21, "Si": 7, "Te": 33}, "shows_crystalline_order": false, "formation_energy_ev_per_atom": -0.078, "r2scan_gap_ev": 0.583, "r2scan_gap_without_tail_states_ev": 1.343, "hse06_gap_ev": 0.878, "hse06_gap_without_tail_states_ev": 1.754, "relaxation": {"converged": true, "steps": 33, "energy_change_ev": -2.514, "largest_force_left_ev_per_angstrom": 0.055}, "structure_from_the_learned_potential": {"cubic_cell_side_angstrom": 13.928, "positions_angstrom": {"Ge": [[9.835, 9.94, 3.683], [8.24, 12.235, 5.866], [11.813, 11.998, 5.649], [9.649, 5.06, 9.642], [4.272, 4.64, 6.732], [1.473, 11.565, 3.702], [1.916, 10.456, 0.367], [6.852, 1.653, 4.544], [0.198, 13.076, 7.576], [10.361, 6.781, 3.125], [3.796, 2.068, 2.031], [12.134, 9.5, 1.153], [7.735, 0.685, 0.425], [12.668, 7.324, 9.609], [10.031, 3.506, 0.082], [0.969, 6.407, 7.593], [4.737, 12.193, 1.759], [6.619, 6.68, 11.994], [7.353, 10.459, 10.698], [1.476, 0.679, 10.051]], "Se": [[10.068, 11.432, 7.181], [9.629, 8.805, 1.587], [13.81, 5.754, 3.482], [6.416, 1.153, 12.416], [1.041, 6.823, 9.942], [12.586, 6.901, 7.292], [0.428, 2.297, 3.253], [11.958, 9.577, 9.988], [8.787, 6.629, 8.037], [8.815, 12.354, 10.918], [11.307, 11.779, 3.322], [1.182, 2.953, 10.681], [5.08, 0.184, 5.197], [11.396, 5.894, 11.003], [3.233, 3.321, 13.863], [12.598, 7.871, 13.293], [7.62, 10.422, 4.418], [2.896, 0.078, 11.862], [11.018, 8.352, 4.926], [5.365, 11.635, 11.368], [10.034, 1.03, 13.868]], "Si": [[12.912, 9.741, 12.05], [8.667, 5.216, 6.251], [1.318, 4.139, 4.302], [12.965, 3.908, 2.403], [6.193, 13.036, 6.925], [6.791, 13.364, 10.963], [1.878, 1.979, 12.652]], "Te": [[7.882, 6.426, 4.211], [0.046, 10.695, 6.446], [6.638, 2.56, 2.035], [4.048, 10.822, 3.985], [12.897, 4.041, 13.783], [6.835, 3.46, 6.576], [4.507, 9.868, 0.206], [2.43, 8.119, 6.239], [13.581, 1.318, 13.709], [1.889, 12.93, 1.272], [8.278, 8.651, 12.293], [13.207, 13.221, 10.014], [10.529, 3.429, 2.805], [5.547, 8.078, 2.113], [10.722, 3.742, 6.101], [5.659, 5.934, 0.408], [4.45, 4.606, 9.491], [7.042, 9.611, 8.25], [12.516, 0.522, 6.088], [2.548, 0.227, 7.746], [4.788, 11.066, 7.636], [9.101, 0.381, 4.535], [1.431, 10.196, 11.741], [0.802, 9.2, 2.415], [4.98, 7.125, 6.041], [7.52, 12.2, 1.242], [1.221, 3.87, 6.835], [10.453, 2.812, 8.695], [4.696, 7.187, 10.286], [3.696, 4.417, 3.554], [6.358, 0.76, 8.853], [7.819, 4.427, 11.379], [11.949, 11.586, 13.44]]}}, "structure_relaxed_by_dft": {"cubic_cell_side_angstrom": 13.928, "positions_angstrom": {"Ge": [[9.68, 10.037, 3.686], [8.055, 12.504, 5.805], [11.638, 12.18, 5.524], [9.693, 5.096, 9.702], [3.951, 4.087, 6.863], [1.625, 12.001, 3.572], [2.995, 10.478, 0.551], [6.788, 1.948, 4.551], [0.091, 13.014, 7.372], [10.523, 6.991, 3.201], [3.465, 2.175, 1.994], [12.36, 9.373, 1.64], [7.626, 0.949, 0.249], [12.744, 7.245, 9.996], [10.001, 3.974, 0.173], [0.704, 6.179, 7.778], [5.791, 11.988, 2.578], [6.588, 6.696, 11.502], [7.161, 10.516, 10.559], [1.289, 0.362, 10.099]], "Se": [[9.891, 11.753, 7.096], [9.625, 8.916, 1.614], [13.82, 5.83, 3.354], [5.972, 1.147, 12.429], [0.983, 6.249, 10.15], [12.376, 6.907, 7.684], [0.611, 2.401, 3.022], [12.755, 9.576, 10.42], [8.866, 6.557, 7.98], [8.57, 12.449, 10.816], [10.959, 12.014, 3.271], [1.183, 2.652, 10.68], [4.971, 0.438, 5.158], [11.034, 6.25, 11.306], [3.01, 3.18, 13.715], [13.01, 7.716, 13.781], [7.441, 10.549, 4.442], [2.376, 13.524, 12.066], [10.901, 8.657, 5.104], [5.142, 11.593, 11.238], [9.754, 1.629, 13.353]], "Si": [[13.615, 9.535, 12.553], [8.803, 5.156, 6.163], [1.349, 4.26, 4.189], [12.968, 3.947, 2.318], [6.022, 13.268, 6.899], [6.508, 13.414, 10.962], [1.657, 1.69, 12.718]], "Te": [[8.042, 6.311, 4.101], [13.577, 10.657, 6.317], [6.48, 2.734, 1.982], [3.568, 10.333, 4.533], [12.854, 3.951, 13.662], [6.797, 3.65, 6.644], [5.606, 9.833, 0.795], [1.991, 7.908, 6.347], [13.304, 1.184, 13.761], [3.116, 12.995, 1.348], [8.337, 8.619, 11.814], [12.905, 13.239, 9.704], [10.648, 3.297, 2.858], [5.147, 7.318, 1.925], [10.889, 3.735, 6.085], [4.677, 6.426, 13.278], [4.049, 4.555, 9.573], [6.956, 9.743, 8.062], [12.741, 0.554, 5.661], [2.467, 0.046, 7.797], [4.665, 11.196, 7.495], [8.915, 0.502, 4.326], [2.185, 9.582, 12.175], [1.694, 9.383, 2.604], [4.476, 6.717, 6.134], [7.928, 12.43, 0.858], [0.912, 3.766, 6.681], [10.722, 2.946, 8.768], [5.134, 7.083, 9.343], [3.751, 4.452, 3.486], [6.098, 0.901, 8.884], [7.804, 4.386, 11.329], [12.737, 11.46, 13.872]]}}, "run_times": ["a learned potential's quench at 0.5 K/ps in LAMMPS, 4 melts to a run, 4 runs (399 to 401 atoms): 7,907 to 8,002 s each on 4 vCPUs (AMD EPYC).", "a learned potential's quench of 6 small cells in LAMMPS (80 atoms): 284 s on 4 vCPUs (AMD EPYC).", "r²SCAN-D3 relaxation, 6 runs (79 to 81 atoms): 139 to 500 s each on 16 vCPUs (AMD EPYC).", "r²SCAN-D3 single point, 6 runs (79 to 81 atoms): 10 to 16 s each on 16 vCPUs (AMD EPYC, Intel Xeon).", "HSE06 single point, 6 runs (79 to 81 atoms): 30 to 72 s each on 16 vCPUs (AMD EPYC, Intel Xeon)."]}